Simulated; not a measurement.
{"subject": "Segregation of Nb to the Σ5 (210)[001] symmetric tilt boundary of Cu (fcc)", "series": ["Guests at the Σ5 (210)[001] symmetric tilt boundary of Cu (fcc), in which the guest changes", "Nb at the grain boundaries of Cu (fcc), in which the boundary changes", "Nb at the Σ5 (210)[001] symmetric tilt boundary of fcc metals, in which the host changes"], "method": "Plane-wave PAW r²SCAN, at a cutoff of 450 eV, with no spin–orbit coupling, zero-point energy or entropy. The periodic cell has 180 sites and one guest for every 0.86 nm² of the boundary, 8.8 Å from its images. Its size is fixed, and its second boundary, whose atoms are held, is 12.3 Å away. The learned potential PET-MAD proposed forms at the boundary from 20 starts. r²SCAN relaxed 6 of those forms, mostly the likeliest to be lowest. The perfect crystal, in a cell of 108 sites, was searched likewise. The starts had the guest both on sites and in holes, and an atom that it replaces goes to the perfect crystal. A guest beside a vacancy wasn't tried, and a large one may lie lower there. Relaxations ran to 0.015 eV/Å, looser than the program's default, on 4 k-points with a Gaussian smearing of 0.25 eV. Each energy is a single point on 27 k-points, at a smearing of 0.15 eV, with a search for lower electronic states, extrapolated to no smearing. In those the program solves a few k-points and interpolates to the rest, which isn't its default, and the search's trials take a coarser mesh. The other cells' meshes are about as dense. The other methods are such single points on r²SCAN's lowest structures, scaled to their own volume of Cu: PBEsol (360 eV, lengths × 0.9964) and RPBE (360 eV, lengths × 1.0269). Neighbours are an element's atoms up to 1.25 times as far as its nearest. A segregation energy is a form's energy less that of the guest's lowest form in the perfect crystal, so a negative one means that the boundary binds it. Whether the guest would dissolve or precipitate isn't tested.", "known_errors": "In our tests on 14 cases in metals, twice the area moved the lowest segregation energy by 0.04 eV on average (6% of the mean size, and at most 0.20 eV), and the change in the work of separation by 0.05 eV on average (5% of the mean size, and at most 0.39 eV). Harder searches on other potentials found a form over 0.05 eV lower, in the bulk or at the boundary, in none of 40 random cases, and on the faces in 1 of 40.", "lab_check": "This sort missed its lab check, of segregation energies in metals. Differences between guests' enthalpies in one metal were off by 0.43 eV, or 139% of their measured size. The median of three of our higher-energy boundaries stood for a polycrystal. Ours is the lowest site's energy at 0 K, while a measurement is made hot, and averages over many sites.", "clean_boundary": {"method": "r²SCAN", "crystal": "fcc", "sigma": 5, "disorientation_deg": 36.87, "energy_J_m2": 0.999, "excess_volume_A": 0.35, "work_of_separation_J_m2": 2.86, "roomiest_hole_radius_A": 2.02, "roomiest_hole_radius_in_the_bulk_A": 1.79, "repeat_in_coincidence_cells": 1, "found_by": "A search of 1,082 trials on interatomic potentials, ranked by the learned PET-MAD, varied the grains' slide, the boundary's number of atoms and its repeat, at the crystal's composition. r²SCAN relaxed the lowest candidates, and this is the lowest of those that ended soundly, or the simplest that ties with it."}, "in_the_perfect_crystal": [{"form": "in place of Cu", "r²SCAN": {"site_without_the_guest": {"neighbours": "12 Cu at a mean 2.53 Å", "Voronoi_volume_A3": 11.4}, "guest_to_neighbours_A": {"Cu": [2.59, 2.59, 2.59, 2.59, 2.6, 2.6, 2.6, 2.6, 2.6, 2.6, 2.6, 2.6]}, "guest_Voronoi_volume_A3": 12.4, "largest_move_of_the_host_A": 0.07, "guest_Bader_charge_e": 1.1}}], "at_the_boundary": [{"form": "in place of Cu, 1.7 Å from the plane", "such_places_per_nm2": 13.99, "r²SCAN": {"site_without_the_guest": {"neighbours": "11 Cu at a mean 2.55 Å", "Voronoi_volume_A3": 12.5}, "guest_off_that_site_A": 0.51, "guest_to_neighbours_A": {"Cu": [2.54, 2.55, 2.62, 2.64, 2.66, 2.7, 2.77, 2.77, 2.85, 2.86, 2.96, 3.0, 3.07, 3.08, 3.09]}, "guest_Voronoi_volume_A3": 14.2, "largest_move_of_the_host_A": 0.39, "guest_Bader_charge_e": 1.19, "segregation_energy_eV": -0.67}}, {"form": "in place of Cu, on the plane (the roomiest site)", "such_places_per_nm2": 7.0, "r²SCAN": {"site_without_the_guest": {"neighbours": "12 Cu at a mean 2.63 Å", "Voronoi_volume_A3": 13.3}, "guest_to_neighbours_A": {"Cu": [2.65, 2.65, 2.66, 2.67, 2.7, 2.7, 2.7, 2.7, 2.71, 2.71, 2.73, 2.73]}, "guest_Voronoi_volume_A3": 14.3, "largest_move_of_the_host_A": 0.13, "guest_Bader_charge_e": 1.17, "segregation_energy_eV": -0.63}}, {"form": "on a site of Cu, whose atom it has pushed into a hole, on the plane", "such_places_per_nm2": 7.0, "r²SCAN": {"site_without_the_guest": {"neighbours": "12 Cu at a mean 2.63 Å", "Voronoi_volume_A3": 13.3}, "guest_to_neighbours_A": {"Cu": [2.61, 2.67, 2.67, 2.68, 2.68, 2.68, 2.69, 2.73, 2.74, 2.75, 2.75, 2.75, 2.76]}, "guest_Voronoi_volume_A3": 13.9, "largest_move_of_the_host_but_for_the_pushed_atom_A": 0.47, "guest_Bader_charge_e": 1.17, "segregation_energy_eV": -0.3}}, {"form": "in place of Cu, 2.6 Å from the plane", "such_places_per_nm2": 13.99, "r²SCAN": {"site_without_the_guest": {"neighbours": "12 Cu at a mean 2.53 Å", "Voronoi_volume_A3": 11.5}, "guest_to_neighbours_A": {"Cu": [2.55, 2.56, 2.59, 2.6, 2.61, 2.62, 2.62, 2.63, 2.64, 2.65, 2.66, 2.66]}, "guest_Voronoi_volume_A3": 12.6, "largest_move_of_the_host_A": 0.16, "guest_Bader_charge_e": 1.11, "segregation_energy_eV": -0.25}}, {"form": "in place of Cu, 3.4 Å from the plane (the tightest site)", "such_places_per_nm2": 13.99, "r²SCAN": {"site_without_the_guest": {"neighbours": "12 Cu at a mean 2.53 Å", "Voronoi_volume_A3": 11.4}, "guest_to_neighbours_A": {"Cu": [2.5, 2.58, 2.58, 2.58, 2.59, 2.59, 2.59, 2.6, 2.62, 2.63, 2.66, 2.66]}, "guest_Voronoi_volume_A3": 12.4, "largest_move_of_the_host_A": 0.16, "guest_Bader_charge_e": 1.1, "segregation_energy_eV": -0.06}}, {"form": "in place of Cu, 1.1 Å from the plane", "such_places_per_nm2": 13.99, "r²SCAN": {"site_without_the_guest": {"neighbours": "10 Cu at a mean 2.49 Å", "Voronoi_volume_A3": 11.8}, "guest_off_that_site_A": 0.34, "guest_to_neighbours_A": {"Cu": [2.37, 2.55, 2.55, 2.61, 2.63, 2.63, 2.63, 2.67, 2.75, 2.75]}, "guest_Voronoi_volume_A3": 13.6, "largest_move_of_the_host_A": 0.48, "guest_Bader_charge_e": 1.1, "segregation_energy_eV": -0.02}}], "lowest_form": {"segregation_energy_eV": {"r²SCAN": -0.67, "PBEsol": -0.65, "RPBE": -0.46}, "agreement": "The methods agree on the sign. In r²SCAN, PBEsol and RPBE the boundary binds the guest. They span 0.21 eV, or 31% of the largest."}, "cohesion": {"method": "The cell is parted at the weakest cut that was found for the clean boundary (others may be as weak) by 13 Å of vacuum, with a dipole correction, and relaxed. The change in the work of separation is the guest's energy on the faces less that in its lowest form at the boundary (Rice and Wang's measure), so a positive one strengthens it and a negative one embrittles it. This is ideal brittle parting, with no plasticity, and it matters only as far as the guest gathers there. r²SCAN relaxed 3 of the potential's forms on the faces.", "lab_check": "This sort passed its lab check, of the sign of a guest's effect on cohesion in metals. Most of those measurements are loose, and the size of the change is unchecked.", "with_the_guest_in_its_lowest_form_on_or_just_under_either_face": {"form": "in place of Cu, 2.2 Å beneath the outermost plane of a face", "r²SCAN": {"site_without_the_guest": {"neighbours": "12 Cu at a mean 2.52 Å", "Voronoi_volume_A3": 11.3}, "guest_to_neighbours_A": {"Cu": [2.47, 2.58, 2.59, 2.6, 2.61, 2.61, 2.61, 2.61, 2.62, 2.62, 2.62, 2.65]}, "guest_Voronoi_volume_A3": 12.4, "largest_move_of_the_host_A": 0.2, "guest_Bader_charge_e": 1.12, "change_in_work_function_eV": -0.05, "segregation_energy_eV": -0.46}, "change_in_work_of_separation_eV_per_guest": {"r²SCAN": 0.2, "PBEsol": 0.2, "RPBE": 0.05}, "at_this_coverage": {"r²SCAN": {"J_m2": 0.04, "percent_of_the_clean_work": 1.3}}, "agreement": "In r²SCAN and PBEsol it raises the work of separation of the boundary. In RPBE the value is within 0.05 eV of zero. They span 0.15 eV, or 75% of the largest."}, "with_the_guest_left_where_that_cut_finds_it": "That cut misses the guest, which stays 1.2 Å under a face."}, "structure": {"about": "The lowest form at the boundary, relaxed in r²SCAN, in Å, from the guest outwards. The boundary is normal to z.", "cell": [[10.727, 0.0, 0.0], [3.576, 7.995, 0.0], [0.0, 0.0, 24.686]], "atoms": "Nb 0.00 0.00 0.00; Cu -1.93 -1.66 0.07; Cu 1.96 -1.63 0.07; Cu -0.02 2.61 0.13; Cu -1.86 1.30 1.35; Cu 1.88 1.33 1.33; Cu 0.02 -2.35 -1.32; Cu 1.78 1.68 -1.28; Cu -1.77 1.70 -1.30; Cu -1.77 -0.67 -2.12; Cu 1.79 -0.67 -2.13; Cu 0.01 0.44 2.92; Cu 0.01 0.91 -2.85; Cu 0.03 -2.81 1.22; Cu -1.74 -1.12 2.28; Cu 1.77 -1.11 2.28; Cu -3.52 0.14 -0.37; Cu 3.56 0.15 -0.38; Cu 0.01 2.81 2.40; Cu 0.00 3.33 -2.17; Cu 0.01 -1.46 -3.71; Cu 0.01 -2.03 3.77; Cu -1.77 -3.94 -0.45; Cu 1.82 -3.92 -0.50; Cu -3.57 2.58 0.11; Cu 3.63 2.56 0.09; Cu -3.63 -2.32 -1.39; Cu 3.65 -2.31 -1.41; Cu -1.78 -3.08 -2.91; Cu 1.80 -3.07 -2.94; Cu -3.59 0.37 2.96; Cu -1.80 1.95 3.84; Cu 3.61 0.39 2.94; Cu -3.54 0.92 -2.91; Cu 1.83 1.97 3.82; Cu 3.57 0.91 -2.90; Cu -1.77 2.52 -3.73; Cu 1.79 2.53 -3.72; Cu -3.67 -2.92 1.26; Cu -1.76 0.15 -4.52; Cu 3.67 -2.93 1.26; Cu 1.79 0.15 -4.52; Cu -1.76 -3.59 2.89; Cu 1.80 -3.55 2.93; Cu -1.78 -0.44 4.62; Cu 1.80 -0.42 4.62; Cu -3.63 2.79 2.39; Cu 3.65 2.83 2.36; Cu -3.55 3.33 -2.19; Cu 3.59 3.31 -2.19; Cu -3.56 -1.46 -3.75; Cu 3.59 -1.46 -3.76; Cu 0.01 1.14 5.40; Cu -5.36 -1.41 0.09; Cu -3.54 -2.07 3.77; Cu 3.56 -2.04 3.79; Cu 0.02 1.76 -5.31; Cu 5.38 1.12 1.25; Cu 5.39 1.67 -1.33; Cu -5.35 -0.65 -2.18; Cu 0.02 3.57 4.66; Cu 0.01 -3.85 -4.54; Cu -5.36 -1.24 2.36; Cu -1.77 -2.23 -5.31; Cu 1.79 -2.23 -5.32; Cu 0.01 -0.62 -6.12; Cu 0.01 -1.26 6.20; Cu -1.76 -2.85 5.39; Cu 1.79 -2.84 5.40; Cu -3.57 1.13 5.42; Cu 3.59 1.14 5.42; Cu -5.37 -3.84 -0.46; Cu -3.56 1.76 -5.31; Cu 3.58 1.76 -5.31; Cu -5.35 -3.08 -2.98; Cu 5.37 1.94 3.84; Cu 3.60 3.58 4.64; Cu -3.59 3.57 4.67; Cu -3.55 -3.85 -4.55; Cu 3.58 -3.85 -4.56; Cu 5.38 2.52 -3.73; Cu -1.78 2.73 6.22; Cu 1.81 2.73 6.22; Cu 5.38 0.16 -4.54; Cu -5.35 -0.45 4.64; Cu -3.55 -0.61 -6.13; Cu 3.58 -0.61 -6.14; Cu -5.38 -3.64 3.00; Cu -1.77 3.38 -6.12; Cu -1.77 1.00 -6.93; Cu 1.80 3.38 -6.13; Cu 1.80 0.99 -6.93; Cu -1.78 0.32 7.02; Cu 1.80 0.32 7.03; Cu -3.56 -1.28 6.20; Cu 3.58 -1.27 6.21; Cu 0.01 -3.01 -6.94; Cu -5.35 -2.23 -5.34; Cu 0.01 -3.67 7.03; Cu -1.77 -1.41 -7.69; Cu 1.80 -1.41 -7.69; Cu 0.01 1.91 7.81; Cu 0.01 2.59 -7.69; Cu -5.36 -2.86 5.41; Cu -1.77 -2.09 7.80; Cu 1.80 -2.09 7.81; Cu -3.55 -3.00 -6.94; Cu 3.58 -3.00 -6.94; Cu 0.01 0.24 -8.53; Cu 0.01 -0.50 8.62; Cu 5.37 2.73 6.23; Cu -3.56 -3.67 7.03; Cu 3.58 -3.67 7.04; Cu -3.56 1.91 7.81; Cu 3.59 1.90 7.81; Cu 5.37 3.38 -6.13; Cu 5.38 1.00 -6.94; Cu 5.38 0.31 7.03; Cu -3.56 2.59 -7.69; Cu 3.59 2.59 -7.69; Cu -3.56 0.25 -8.53; Cu 3.59 0.24 -8.53; Cu -3.56 -0.50 8.62; Cu 3.59 -0.50 8.62; Cu -1.77 3.50 8.62; Cu -5.35 -1.40 -7.69; Cu 1.80 3.50 8.63; Cu -1.77 -3.75 -8.53; Cu 1.80 -3.76 -8.53; Cu -1.77 1.08 9.43; Cu 0.01 -2.17 -9.42; Cu 1.80 1.08 9.44; Cu -5.35 -2.09 7.81; Cu -1.77 1.83 -9.42; Cu 1.80 1.83 -9.42; Cu 0.01 -2.91 9.44; Cu -1.77 -0.58 -9.96; Cu 1.80 -0.58 -9.96; Cu -3.56 -2.17 -9.42; Cu 3.59 -2.17 -9.42; Cu -1.77 -1.34 10.19; Cu 1.80 -1.34 10.19; Cu -3.56 -2.91 9.44; Cu 3.59 -2.91 9.44; Cu 0.01 3.41 -9.96; Cu 0.01 2.65 10.19; Cu -5.35 -3.75 -8.53; Cu 5.37 3.50 8.63; Cu 5.38 1.08 9.44; Cu 5.38 1.83 -9.42; Cu 0.01 0.28 11.03; Cu -3.56 3.41 -9.96; Cu -3.56 2.66 10.19; Cu 3.59 3.41 -9.96; Cu 3.59 2.65 10.19; Cu 0.01 0.96 -11.09; Cu -5.35 -0.58 -9.96; Cu -5.35 -1.34 10.19; Cu -3.56 0.28 11.03; Cu 3.59 0.28 11.03; Cu -1.77 -3.04 -11.09; Cu 1.80 -3.04 -11.09; Cu -3.56 0.96 -11.09; Cu 3.59 0.96 -11.09; Cu -1.77 -3.72 11.04; Cu 1.80 -3.72 11.04; Cu 0.01 -2.17 11.92; Cu -1.77 1.83 11.92; Cu 1.80 1.83 11.92; Cu -1.77 -0.58 -12.22; Cu 1.80 -0.58 -12.22; Cu -3.56 -2.17 11.92; Cu 3.59 -2.17 11.92; Cu -5.35 -3.04 -11.09; Cu 0.01 3.41 -12.22; Cu -5.35 -3.72 11.04; Cu -3.56 3.41 -12.22; Cu 3.59 3.41 -12.22; Cu 5.38 1.83 11.92; Cu -5.35 -0.58 -12.22"}, "run_times": ["relaxations with the learned potential PET-MAD, which propose the guest's sites, 3 runs (108 to 180 atoms): 145 to 260 s each on 16 vCPUs (AMD EPYC, Intel Xeon).", "r²SCAN relaxation, 5 runs (108 to 180 atoms): 95 to 904 s each on 8 vCPUs (AMD EPYC, Intel Xeon).", "r²SCAN single point, with a search for lower electronic states, in the DFT code, 2 runs (108 atoms): 354 to 705 s each on 16 vCPUs (AMD EPYC, Intel Xeon).", "PBEsol stresses of the perfect crystal, for its lattice, in the DFT code (1 atoms): 4 s on 16 vCPUs (AMD EPYC).", "PBEsol single point, with a search for lower electronic states, in the DFT code, 2 runs (108 atoms): 319 to 632 s each on 8 vCPUs (AMD EPYC, AMD EPYC 9755).", "RPBE stresses of the perfect crystal, for its lattice, in the DFT code (1 atoms): 5 s on 16 vCPUs (AMD EPYC).", "RPBE single point, with a search for lower electronic states, in the DFT code, 2 runs (108 atoms): 466 to 696 s each on 8 vCPUs (AMD EPYC, Intel Xeon).", "r²SCAN relaxation, 6 runs (180 to 181 atoms): 299 to 809 s each on 16 vCPUs (AMD EPYC, Intel Xeon, Intel Xeon 6975P-C).", "r²SCAN relaxation, 7 runs (180 atoms): 13 to 23 s each on one H100.", "r²SCAN single point, with a search for lower electronic states, in the DFT code (180 atoms): 73 s on one H200.", "r²SCAN single point, with a search for lower electronic states, in the DFT code, 9 runs (180 to 181 atoms): 41 to 94 s each on one H100.", "PBEsol single point, with a search for lower electronic states, in the DFT code, 3 runs (180 atoms): 38 to 47 s each on one H100.", "PBEsol single point, with a search for lower electronic states, in the DFT code (180 atoms): 28 s on one H200.", "RPBE single point, with a search for lower electronic states, in the DFT code, 4 runs (180 atoms): 31 to 46 s each on one H100.", "r²SCAN relaxation (180 atoms): 21 s on one H200.", "PBEsol single point, with a search for lower electronic states, in the DFT code (180 atoms): 823 s on 16 vCPUs (AMD EPYC).", "RPBE single point, with a search for lower electronic states, in the DFT code (180 atoms): 585 s on 16 vCPUs (AMD EPYC)."]}